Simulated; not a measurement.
{"formula": "CaSc3Pt4", "space_group": "P4/mmm", "property": "orbital make-up of the electronic states", "method": {"name": "r²SCAN, with Löwdin's projections of the states", "program": "our DFT code", "known_error": "In our tests on 61 crystals, our DFT code and VASP agreed within 0.05 eV on a centre and 1 point on a share nine times in ten, but another choice of orbitals often changes a share by 10 to 60% of itself, and typically moves a centre by 0.1 eV, or by 0.3 for an early metal's d and 0.7 for a metal's p."}, "notes": ["Our DFT code projects the states on free atoms' orbitals, made orthogonal by Löwdin's method, and our own script averages over energy, so counts and shares are approximate.", "A shell's centre is the mean energy of the middle 80% of its filled states, over all its element's atoms, and its marks are the means around their 10% and 90% points. Its count includes its share of the bonds, so a formally empty shell has one too.", "Energies are from the Fermi level, and states are counted down to −12 eV, or −17 for Sc 3d. A shell may have gaps between its marks, so its centre is a mean and needn't be a level. Weight in a distant band can pull a mark far out, and the centre too.", "Densities of states are of both spins, and are converged to about 5%, except beside narrow peaks and in dips. Those at the Fermi level are averaged over about 0.1 eV, so beside a steep edge they take in its tail.", "The rest of the states lies in shells that aren't named, such as most elements' outer s, or in no orbital, as between the atoms. Most metals' empty p shells aren't projected on, so their neighbours' counts and shares take in part of that weight.", "The empty d shell of Ca is projected on for the shares, and not for the counts.", "The d shells of Ca and Sc are wide enough to take in part of the neighbours' states, so their weight in the filled states and at the Fermi level can be too high.", "These states are calculated without spin–orbit coupling, which would split Pt 5d."], "structure": {"cell": {"a": 3.304, "c": 13.601}, "sites": [["Ca", "1a", 0, 0, 0], ["Sc", "1b", 0, 0, 0.5], ["Sc", "2g", 0, 0, 0.2584], ["Pt", "2h", 0.5, 0.5, 0.1526], ["Pt", "2h", 0.5, 0.5, 0.3839]], "relaxed_in": "r²SCAN", "starting_structure": "a guess, made by putting other elements into another crystal's structure, and relaxing or resizing it with learned potentials"}, "values": {"filled_shells": {"Sc 3d": {"electrons_per_atom": 1.8, "centre_eV": -3.09, "lower_mark_eV": -5.1, "upper_mark_eV": -0.4}, "Pt 5d": {"electrons_per_atom": 9.1, "centre_eV": -3.59, "lower_mark_eV": -4.8, "upper_mark_eV": -2.2}}, "states_at_the_fermi_level_per_eV_per_atom": 0.49, "mean_states_per_eV_per_atom_in_ranges_from_the_fermi_level": {"−1.5 to 0 eV": 0.4, "−0.3 to 0 eV": 0.47, "0 to 0.3 eV": 0.52, "0 to 1.5 eV": 0.76}, "shares_at_the_fermi_level_percent": {"Sc 3d": 38, "Pt 5d": 19, "Ca 3d": 10, "the rest": 33}, "states_at_the_fermi_level_per_eV_per_atom_of_its_element": {"Ca 3d": 0.4, "Sc 3d": 0.5, "Pt 5d": 0.19}}, "ground_state": {"method": "r²SCAN", "program": "our DFT code", "energy_above_hull_meV_per_atom": 0, "magnetic_order": "none"}, "notes_on_the_results": {"notes": ["Within 1.5 eV of the Fermi level the density of states, per eV and atom and averaged over about 0.1 eV, is highest (1.21) at +1.40 eV. Within 1.5 eV of the Fermi level it is lowest (0.19) at −0.90 eV."]}, "run_times": {"this_property": ["Our DFT code, r²SCAN single point with density of states, 2 runs (8 atoms, 363 k-points, 2,000-point k-mesh for the density of states): 12 to 16 s each on 16 vCPUs (AMD EPYC).", "Of these, the runs added for the analysis of the shells (methods run: r²SCAN) used 4.3 vCPU-minutes.", "Of these, the runs added for the analysis of the Fermi level (methods run: r²SCAN) used 3.2 vCPU-minutes.", "A calculation may also rest on runs that weren't added for it."]}}